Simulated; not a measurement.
{"material": "I-42d CuGaS₂(101) on P-3m1 MgCl₂(0001)", "family": "junctions of semiconductors and insulators", "design": {"substrate": "MgCl2", "film": "CuGaS2", "fit": 1}, "method": "One abrupt interface between two stoichiometric slabs in vacuum, at 0 K, with the film strained to the substrate. Indices are on the axes of each space group's standard setting. Each crystal was relaxed beforehand in r²SCAN+rVV10 in VASP. The learned potential PET-MAD ranked its faces and endings, and with D3 chose the arrangement, and but for magnetic metals and some other magnets set the film's thinning and inner displacements and each slab's far face, which DFT holds as they are. r²SCAN+rVV10 in our DFT code (PAW, 480 eV, dipole correction) relaxed up to 6 Å on each side of the interface, and the same atoms of each slab alone, for up to three pairs of endings. The values are those of the pair with the highest work of separation less the cost of its two cuts, which is the potential's less what the bare slabs gain in DFT. Band edges are those of the unstrained bulk crystals in HSE06, plus any spin–orbit shift from r²SCAN in VASP, lined up by the atoms' potentials in each slab's middle, and followed to the interface along any field there.", "check_against_measurements": {"summary": "The valence offsets were compared with published measurements on 103 pairs, whatever face was measured, and the conduction offsets on 40, many of them derived from measured gaps. They were 0.91 and 0.93 eV off (root mean square). Half of the valence offsets were within 0.38 eV, but 19 missed by over 1 eV, and the worst by 3.9 eV. Sorted afterwards, those with a face that is said to be made neutral by a partly filled plane, or with a warning of a field, did no better than predicting no change, and those with a gap of over 6 eV were about 1.2 eV off. The work and the dipole are unchecked. About a fifth of the library was added after this comparison: most of its magnets, ordered alloys and semimetals, every crystal of over 24 atoms, and those with Pr, Nd or a noble gas.", "properties": {"valence offset": {"bar": "missed, with a mean error in a change of 0.92 eV, against a bar of 0.35 and 1.76 for predicting no change", "least_change_taken_as_resolved": "0.95 eV"}, "conduction offset": {"bar": "missed, with a mean error in a change of 0.70 eV, against a bar of 0.35 and 1.42 for predicting no change", "least_change_taken_as_resolved": "0.95 eV"}}}, "known_limit": "Our DFT code often warns that a k-mesh, which is shifted off Γ, lacks the crystal's symmetry. For 107 bulk crystals with that warning, the HSE06 gaps were within 0.1 eV of VASP's. Its effect on the slabs is untested.", "warnings": ["Nothing tests how far the two crystals would react in time, or whether this interface could be grown. Other faces, endings or oxygen contents can give very different values."], "caution": "Some of these results are doubtful; see the notes after them.", "substrate": {"formula": "MgCl2", "space_group": "P-3m1", "lattice_lengths_A": [3.615, 3.615, 5.845], "face": "(0001)", "cells_in_the_ending": 1, "outer_planes_before_relaxing": "Cl, Mg at 1.4 Å, Cl at 2.7 Å", "on_the_relaxed_bare_face": "each element's outermost atom lies at a depth of 0.0 Å for Cl and 1.4 Å for Mg", "hse06_gap_eV": 7.0, "r2scan_rvv10_gap_without_spin_orbit_coupling_eV": 6.38, "spin_orbit_coupling_included": false, "bare_ionisation_energy_eV": 8.9, "bare_electron_affinity_eV": 1.9}, "film": {"formula": "CuGaS2", "space_group": "I-42d", "lattice_lengths_A": [5.306, 5.306, 10.462], "face": "(101)", "cells_in_the_ending": 1, "outer_planes_before_relaxing": "Cu, S at 0.6 Å, Cu at 1.2 Å, S at 1.8 Å", "on_the_relaxed_bare_face": "each element's outermost atom lies at a depth of 0.0 Å for S, 0.5 Å for Cu and 2.0 Å for Ga", "note": "The lattice lengths are the unstrained crystal's, and the bare levels the strained film's.", "hse06_gap_eV": 2.18, "r2scan_rvv10_gap_without_spin_orbit_coupling_eV": 1.28, "spin_orbit_coupling_included": true, "bare_ionisation_energy_eV": 5.9, "bare_electron_affinity_eV": 3.72}, "fit": "3 cells of CuGaS₂(101) on 8 of MgCl₂(0001), with [11-1] along [1-100], in 90.5 Å² and 216 atoms; the film is strained by −0.2% and −2.8% in the plane and +1.5% along its normal", "values": {"valence_offset_eV": 3.11, "conduction_offset_eV": -1.71, "work_of_separation_J_per_m2": 0.17, "shortest_distance_across_A": 3.41, "interface_dipole_eV": 0.11, "alignment": "straddling (type I), with the lower conduction edge in CuGaS₂ and the higher valence edge in CuGaS₂"}, "standard_errors": {}, "definitions": {"valence_offset_eV": "The film's valence edge less the substrate's.", "conduction_offset_eV": "The film's conduction edge less the substrate's.", "work_of_separation_J_per_m2": "The energy to part the interface into two relaxed slabs, with the film still strained.", "shortest_distance_across_A": "The shortest distance between an atom of the substrate and one of the film.", "interface_dipole_eV": "How far joining raises the film's levels against the substrate's, from where a common vacuum level puts them."}, "search": ["the learned potential PET-MAD, with D3's dispersion, relaxed 32 placings of 2 pairs of endings, and has a work of separation of 0.20 J/m² for this one", "MgCl₂ ends, before relaxing and in one cell of its face, in Cl, Mg at 1.4 Å, Cl at 2.7 Å", "CuGaS₂ ends, before relaxing and in one cell of its face, in Cu, S at 0.6 Å, Cu at 1.2 Å, S at 1.8 Å"], "other_endings": ["in the same DFT with CuGaS₂ ending in S, Ga at 0.6 Å, S at 1.2 Å, Ga at 1.8 Å, which ranks 0.03 J/m² behind: valence offset +2.89 eV, conduction offset −1.93 eV, dipole +0.04 eV and work of separation 0.15 J/m², with a bare ionisation energy of 6.05 eV for CuGaS₂ and S–Cl nearest across (its joined cell's furthest atom, of Ga, moved 0.65 Å; less sure, for a rearranged bare slab)"], "bonding": "shortest distance across 3.41 Å (S–Cl, the film's atom first); contacts within 1.17 times their covalent radii and 0.7 Å of both atoms' shortest: none", "structure": {"cell_A": [[0.0, 6.261, 0.0], [-14.459, 0.0, 0.0], [0.0, 0.0, 60.48]], "symbols": "Cl Mg Cl Cl Mg Cl Cl Mg Cl Cl Mg Cl Cl Mg Cl Cl Mg Cl Cl Mg Cl Cl Mg Cl Cl Mg Cl Cl Mg Cl Cl Mg Cl Cl Mg Cl Cl Mg Cl Cl Mg Cl Cl Mg Cl Cl Mg Cl Cl Mg Cl Cl Mg Cl Cl Mg Cl Cl Mg Cl Cl Mg Cl Cl Mg Cl Cl Mg Cl Cl Mg Cl Cl Mg Cl Cl Mg Cl Cl Mg Cl Cl Mg Cl Cl Mg Cl Cl Mg Cl Cl Mg Cl Cl Mg Cl S Ga S Ga S Cu S Cu S Ga S Ga S Cu S Cu S Ga S Ga S Cu S Cu S Ga S Ga S Cu S Cu S Ga S Ga S Cu S Cu S Ga S Ga S Cu S Cu S Ga S Ga S Cu S Cu S Ga S Ga S Cu S Cu S Ga S Ga S Cu S Cu S Ga S Ga S Cu S Cu S Ga S Ga S Cu S Cu S Ga S Ga S Cu S Cu S Ga S Ga S Cu S Cu S Ga S Ga S Cu S Cu S Ga S Ga S Cu S Cu", "substrate_atoms": 96, "positions_from_the_learned_potential_A": [[-9.04, 1.04, 7.12], [-10.85, 6.26, 8.5], [-10.85, 2.08, 9.86], [-9.04, 1.04, 12.96], [-10.84, -0.0, 14.32], [-10.84, 2.09, 15.69], [-9.04, 1.04, 18.8], [-10.84, -0.0, 20.17], [-10.84, 2.09, 21.53], [-7.25, 6.25, 24.64], [-9.04, 5.22, 26.04], [-9.03, 1.05, 27.41], [-10.85, 4.17, 7.12], [-12.66, 3.13, 8.5], [-12.66, 5.21, 9.86], [-10.84, 4.17, 12.96], [-12.65, 3.13, 14.32], [-12.65, 5.22, 15.69], [-10.84, 4.17, 18.8], [-12.65, 3.13, 20.17], [-12.65, 5.22, 21.53], [-9.06, 3.13, 24.66], [-10.85, 2.08, 26.02], [-10.87, 4.17, 27.4], [-5.43, 1.04, 7.12], [-7.24, 6.26, 8.5], [-7.23, 2.08, 9.86], [-5.42, 1.04, 12.96], [-7.23, 6.26, 14.32], [-7.23, 2.09, 15.69], [-5.42, 1.04, 18.8], [-7.23, 6.26, 20.17], [-7.23, 2.09, 21.53], [-3.61, 0.01, 24.66], [-5.42, 5.21, 25.98], [-5.46, 1.05, 27.35], [-7.23, 4.17, 7.12], [-9.04, 3.13, 8.5], [-9.04, 5.21, 9.86], [-7.23, 4.17, 12.96], [-9.04, 3.13, 14.32], [-9.04, 5.22, 15.69], [-7.23, 4.17, 18.8], [-9.04, 3.13, 20.17], [-9.04, 5.22, 21.53], [-5.41, 3.13, 24.63], [-7.24, 2.09, 25.97], [-7.2, 4.16, 27.36], [-1.81, 1.04, 7.12], [-3.62, 6.26, 8.5], [-3.62, 2.08, 9.86], [-1.81, 1.04, 12.96], [-3.61, 6.26, 14.32], [-3.61, 2.09, 15.69], [-1.81, 1.04, 18.8], [-3.61, 6.26, 20.17], [-3.61, 2.09, 21.53], [-0.01, 0.0, 24.65], [-1.81, 5.23, 26.02], [-1.8, 1.06, 27.41], [-3.62, 4.17, 7.12], [-5.43, 3.13, 8.5], [-5.43, 5.21, 9.86], [-3.61, 4.17, 12.96], [-5.42, 3.13, 14.32], [-5.42, 5.22, 15.69], [-3.61, 4.17, 18.8], [-5.42, 3.13, 20.17], [-5.42, 5.22, 21.53], [-1.81, 3.14, 24.66], [-3.61, 2.1, 26.02], [-3.62, 4.18, 27.41], [-12.66, 1.04, 7.12], [-0.01, 6.26, 8.5], [-0.0, 2.08, 9.86], [-12.65, 1.04, 12.96], [0.0, 0.0, 14.32], [-0.0, 2.09, 15.69], [-12.65, 1.04, 18.8], [0.0, 0.0, 20.17], [-0.0, 2.09, 21.53], [-10.83, 6.26, 24.66], [-12.66, 5.22, 25.99], [-12.65, 1.02, 27.38], [-0.0, 4.17, 7.12], [-1.81, 3.13, 8.5], [-1.81, 5.21, 9.86], [-0.0, 4.17, 12.96], [-1.81, 3.13, 14.32], [-1.81, 5.22, 15.69], [-0.0, 4.17, 18.8], [-1.81, 3.13, 20.17], [-1.81, 5.22, 21.53], [-12.65, 3.12, 24.65], [-0.0, 2.09, 26.01], [-0.01, 4.19, 27.38], [-5.55, 3.1, 53.36], [-2.25, 6.25, 52.22], [-2.15, 2.18, 52.37], [-4.1, 3.06, 51.66], [-3.72, 5.22, 50.91], [-5.72, 6.25, 50.48], [-5.09, 2.11, 49.8], [-7.01, 3.16, 49.22], [-1.75, 1.13, 48.58], [-3.69, 2.17, 48.01], [-8.02, 2.21, 47.39], [-5.15, 5.31, 46.79], [-4.65, 1.17, 46.19], [-6.61, 2.17, 45.61], [-1.29, 0.13, 44.99], [-3.24, 1.15, 44.41], [-7.55, 1.18, 43.79], [-4.68, 4.31, 43.21], [-4.19, 0.17, 42.59], [-6.14, 1.18, 41.99], [-5.64, 3.31, 41.39], [-2.77, 0.13, 40.81], [-2.28, 2.26, 40.19], [-4.23, 3.28, 39.61], [-3.72, 5.41, 38.99], [-5.66, 0.18, 38.41], [-5.17, 2.3, 37.79], [-7.13, 3.32, 37.19], [-1.8, 1.27, 36.59], [-3.76, 2.27, 36.01], [-8.1, 2.32, 35.4], [-5.22, 5.44, 34.81], [-4.72, 1.31, 34.19], [-6.66, 2.34, 33.62], [-1.41, 0.31, 33.03], [-3.38, 1.27, 32.3], [-7.75, 1.41, 31.83], [-14.33, 0.79, 31.51], [-3.94, 0.39, 30.33], [-5.93, 0.95, 30.81], [-10.37, 1.01, 53.36], [-7.07, 4.16, 52.22], [-6.97, 0.09, 52.37], [-8.92, 0.97, 51.66], [-8.54, 3.13, 50.91], [-10.54, 4.16, 50.48], [-9.91, 0.02, 49.8], [-11.83, 1.08, 49.22], [-6.57, 5.3, 48.58], [-8.51, 0.08, 48.01], [-12.84, 0.12, 47.39], [-9.97, 3.22, 46.79], [-9.47, 5.35, 46.19], [-11.43, 0.09, 45.61], [-6.11, 4.3, 44.99], [-8.06, 5.32, 44.41], [-12.37, 5.36, 43.79], [-9.5, 2.22, 43.21], [-9.01, 4.34, 42.59], [-10.96, 5.36, 41.99], [-10.46, 1.22, 41.39], [-7.59, 4.31, 40.81], [-7.1, 0.17, 40.19], [-9.05, 1.2, 39.61], [-8.54, 3.32, 38.99], [-10.48, 4.35, 38.41], [-9.99, 0.21, 37.79], [-11.94, 1.23, 37.19], [-6.62, 5.44, 36.59], [-8.58, 0.18, 36.01], [-12.91, 0.23, 35.4], [-10.03, 3.36, 34.81], [-9.54, 5.49, 34.19], [-11.48, 0.26, 33.62], [-6.23, 4.49, 33.02], [-8.21, 5.46, 32.3], [-12.59, 5.59, 31.84], [-4.7, 4.95, 31.5], [-8.8, 4.59, 30.33], [-10.78, 5.15, 30.81], [-0.73, 5.19, 53.36], [-11.89, 2.07, 52.22], [-11.79, 4.27, 52.37], [-13.74, 5.15, 51.66], [-13.36, 1.04, 50.91], [-0.9, 2.08, 50.48], [-0.27, 4.19, 49.8], [-2.19, 5.25, 49.22], [-11.39, 3.21, 48.58], [-13.33, 4.26, 48.01], [-3.2, 4.29, 47.39], [-0.33, 1.14, 46.79], [-14.29, 3.26, 46.19], [-1.79, 4.26, 45.61], [-10.93, 2.21, 44.99], [-12.88, 3.24, 44.41], [-2.73, 3.27, 43.79], [-14.32, 0.13, 43.21], [-13.83, 2.25, 42.59], [-1.32, 3.27, 41.99], [-0.82, 5.39, 41.39], [-12.41, 2.22, 40.81], [-11.92, 4.35, 40.19], [-13.87, 5.37, 39.61], [-13.36, 1.23, 38.99], [-0.84, 2.27, 38.41], [-0.35, 4.39, 37.79], [-2.31, 5.41, 37.19], [-11.44, 3.35, 36.59], [-13.4, 4.35, 36.01], [-3.28, 4.41, 35.4], [-0.39, 1.27, 34.82], [-14.36, 3.4, 34.19], [-1.84, 4.42, 33.62], [-11.04, 2.4, 33.02], [-13.02, 3.37, 32.3], [-2.94, 3.49, 31.84], [-9.51, 2.87, 31.5], [-13.6, 2.49, 30.33], [-1.12, 3.04, 30.82]], "relaxed_positions_A": [[-9.04, 1.04, 7.12], [-10.85, 6.26, 8.5], [-10.85, 2.08, 9.86], [-9.04, 1.04, 12.96], [-10.84, 0.0, 14.32], [-10.84, 2.09, 15.69], [-9.04, 1.04, 18.8], [-10.84, 0.0, 20.17], [-10.84, 2.09, 21.53], [-7.25, 6.25, 24.62], [-9.04, 5.22, 26.03], [-9.03, 1.05, 27.39], [-10.85, 4.17, 7.12], [-12.66, 3.13, 8.5], [-12.66, 5.21, 9.86], [-10.84, 4.17, 12.96], [-12.65, 3.13, 14.32], [-12.65, 5.22, 15.69], [-10.84, 4.17, 18.8], [-12.65, 3.13, 20.17], [-12.65, 5.22, 21.53], [-9.06, 3.13, 24.64], [-10.85, 2.08, 26.02], [-10.87, 4.17, 27.39], [-5.43, 1.04, 7.12], [-7.24, 6.26, 8.5], [-7.23, 2.08, 9.86], [-5.42, 1.04, 12.96], [-7.23, 6.26, 14.32], [-7.23, 2.09, 15.69], [-5.42, 1.04, 18.8], [-7.23, 6.26, 20.17], [-7.23, 2.09, 21.53], [-3.61, 0.01, 24.64], [-5.42, 5.21, 25.98], [-5.46, 1.05, 27.33], [-7.23, 4.17, 7.12], [-9.04, 3.13, 8.5], [-9.04, 5.21, 9.86], [-7.23, 4.17, 12.96], [-9.04, 3.13, 14.32], [-9.04, 5.22, 15.69], [-7.23, 4.17, 18.8], [-9.04, 3.13, 20.17], [-9.04, 5.22, 21.53], [-5.41, 3.13, 24.61], [-7.24, 2.09, 25.96], [-7.2, 4.16, 27.34], [-1.81, 1.04, 7.12], [-3.62, 6.26, 8.5], [-3.62, 2.08, 9.86], [-1.81, 1.04, 12.96], [-3.61, 6.26, 14.32], [-3.61, 2.09, 15.69], [-1.81, 1.04, 18.8], [-3.61, 6.26, 20.17], [-3.61, 2.09, 21.53], [-0.01, 0.01, 24.63], [-1.81, 5.23, 26.02], [-1.8, 1.06, 27.4], [-3.62, 4.17, 7.12], [-5.43, 3.13, 8.5], [-5.43, 5.21, 9.86], [-3.61, 4.17, 12.96], [-5.42, 3.13, 14.32], [-5.42, 5.22, 15.69], [-3.61, 4.17, 18.8], [-5.42, 3.13, 20.17], [-5.42, 5.22, 21.53], [-1.81, 3.14, 24.65], [-3.62, 2.1, 26.02], [-3.62, 4.18, 27.4], [-12.66, 1.04, 7.12], [-0.01, 6.26, 8.5], [-0.0, 2.08, 9.86], [-12.65, 1.04, 12.96], [0.0, 0.0, 14.32], [0.0, 2.09, 15.69], [-12.65, 1.04, 18.8], [0.0, 0.0, 20.17], [0.0, 2.09, 21.53], [-10.84, 6.26, 24.64], [-12.66, 5.22, 25.99], [-12.65, 1.02, 27.37], [-0.0, 4.17, 7.12], [-1.81, 3.13, 8.5], [-1.81, 5.21, 9.86], [0.0, 4.17, 12.96], [-1.81, 3.13, 14.32], [-1.81, 5.22, 15.69], [0.0, 4.17, 18.8], [-1.81, 3.13, 20.17], [-1.81, 5.22, 21.53], [-12.66, 3.12, 24.64], [-0.0, 2.09, 26.02], [-0.01, 4.19, 27.37], [-5.56, 3.12, 53.37], [-2.25, 6.26, 52.24], [-2.16, 2.2, 52.38], [-4.11, 3.08, 51.67], [-3.72, 5.23, 50.93], [-5.72, 6.26, 50.49], [-5.1, 2.12, 49.81], [-7.02, 3.18, 49.24], [-1.76, 1.14, 48.6], [-3.7, 2.19, 48.02], [-8.02, 2.22, 47.4], [-5.16, 5.33, 46.81], [-4.66, 1.19, 46.21], [-6.61, 2.19, 45.62], [-1.3, 0.14, 45.0], [-3.25, 1.16, 44.43], [-7.56, 1.2, 43.8], [-4.68, 4.32, 43.22], [-4.19, 0.18, 42.6], [-6.14, 1.2, 42.01], [-5.64, 3.32, 41.41], [-2.78, 0.15, 40.82], [-2.28, 2.28, 40.2], [-4.23, 3.3, 39.63], [-3.72, 5.42, 39.0], [-5.67, 0.19, 38.42], [-5.18, 2.32, 37.8], [-7.13, 3.33, 37.21], [-1.81, 1.28, 36.61], [-3.76, 2.28, 36.02], [-8.1, 2.34, 35.41], [-5.22, 5.46, 34.82], [-4.72, 1.32, 34.2], [-6.66, 2.35, 33.64], [-1.41, 0.32, 33.03], [-3.39, 1.27, 32.33], [-7.73, 1.4, 31.83], [-14.32, 0.75, 31.53], [-3.93, 0.37, 30.35], [-5.92, 0.95, 30.8], [-10.38, 1.03, 53.37], [-7.07, 4.18, 52.24], [-6.98, 0.11, 52.38], [-8.93, 0.99, 51.67], [-8.54, 3.15, 50.93], [-10.54, 4.18, 50.49], [-9.92, 0.04, 49.81], [-11.84, 1.09, 49.24], [-6.58, 5.32, 48.6], [-8.52, 0.1, 48.02], [-12.84, 0.13, 47.4], [-9.98, 3.24, 46.81], [-9.48, 5.36, 46.21], [-11.43, 0.1, 45.62], [-6.12, 4.32, 45.0], [-8.07, 5.34, 44.43], [-12.38, 5.37, 43.8], [-9.5, 2.23, 43.22], [-9.01, 4.36, 42.6], [-10.96, 5.37, 42.01], [-10.46, 1.23, 41.41], [-7.6, 4.32, 40.82], [-7.1, 0.19, 40.2], [-9.05, 1.21, 39.63], [-8.54, 3.33, 39.0], [-10.49, 4.37, 38.42], [-10.0, 0.23, 37.8], [-11.95, 1.25, 37.21], [-6.63, 5.46, 36.61], [-8.58, 0.2, 36.02], [-12.92, 0.25, 35.41], [-10.04, 3.37, 34.82], [-9.54, 5.5, 34.2], [-11.48, 0.26, 33.64], [-6.24, 4.5, 33.02], [-8.22, 5.46, 32.32], [-12.57, 5.57, 31.84], [-4.68, 4.92, 31.53], [-8.78, 4.57, 30.34], [-10.77, 5.13, 30.8], [-0.74, 5.2, 53.37], [-11.89, 2.09, 52.24], [-11.8, 4.28, 52.38], [-13.75, 5.16, 51.67], [-13.36, 1.06, 50.93], [-0.9, 2.09, 50.49], [-0.28, 4.21, 49.81], [-2.2, 5.26, 49.24], [-11.4, 3.23, 48.6], [-13.34, 4.27, 48.02], [-3.21, 4.31, 47.4], [-0.34, 1.15, 46.81], [-14.3, 3.27, 46.21], [-1.79, 4.27, 45.62], [-10.94, 2.23, 45.0], [-12.89, 3.25, 44.43], [-2.74, 3.29, 43.8], [-14.32, 0.15, 43.22], [-13.83, 2.27, 42.6], [-1.32, 3.29, 42.01], [-0.82, 5.41, 41.41], [-12.42, 2.24, 40.82], [-11.92, 4.36, 40.2], [-13.87, 5.39, 39.63], [-13.36, 1.25, 39.0], [-0.85, 2.28, 38.42], [-0.36, 4.4, 37.8], [-2.31, 5.42, 37.21], [-11.45, 3.37, 36.61], [-13.4, 4.37, 36.02], [-3.29, 4.42, 35.41], [-0.4, 1.28, 34.83], [-14.36, 3.41, 34.21], [-1.84, 4.43, 33.64], [-11.05, 2.41, 33.02], [-13.03, 3.37, 32.32], [-2.92, 3.48, 31.84], [-9.5, 2.84, 31.52], [-13.59, 2.47, 30.34], [-1.12, 3.04, 30.8]], "largest_force_eV_per_A": 0.017}, "notes_on_the_results": {"warnings": ["The joined cell has rearranged, moving an atom of Cl in MgCl₂ by 2.1 Å, and another search could end elsewhere.", "Alone, the slab of MgCl₂ has rearranged, moving an atom of Cl by 2.1 Å, much as in the joined cell. Its bare levels are that slab's, and the work is measured against it."]}, "run_times": ["structure search with the learned potential PET-MAD and D3 (216 atoms): 401 s on 16 vCPUs (AMD EPYC).", "r²SCAN+rVV10 potentials and edges of a bulk crystal in our DFT code, 2 runs (3 to 8 atoms): 4 to 7 s each on 16 vCPUs (AMD EPYC).", "HSE06 band edges of a bulk crystal in our DFT code, 2 runs (3 to 8 atoms): 5 to 11 s each on 16 vCPUs (AMD EPYC).", "r²SCAN+rVV10 relaxation of a slab in our DFT code, 5 runs (96 to 216 atoms): 87 to 1,086 s each on 16 vCPUs (AMD EPYC, Intel Xeon).", "r²SCAN+rVV10 single point of a slab in our DFT code, 5 runs (96 to 216 atoms): 91 to 563 s each on 16 vCPUs (Intel Xeon)."]}